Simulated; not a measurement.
{"series": "Reactions with H2O2 in the gas: protolysis, by its H–OOH, at a precursor's Cl", "what_changes": "the precursor, which may be a fragment of one or the product of its earlier exchanges, and may never have been made", "about": "These values are gathered from the members' own records, and the series may have further members that aren't given here. A pair of members is compared in the methods that have both. The methods disagree on it if two put it in opposite orders, each by more than any stated margin, and it's otherwise too close to tell if one is within that margin. Signs are counted likewise. A percentage is null where the mean size is within the margin. Agreement between methods doesn't show that they're right.", "quantities": [{"quantity": "the reaction's enthalpy at 298 K, in kJ/mol", "methods_and_checks": ["Single points in def2-TZVPD in PySCF, on ωB97X-D3(BJ) structures (or in a few cases ωB97X-V's) that the learned potential OrbMol-v2 proposed, with harmonic thermal terms. Each is one reaction of free molecules in the gas, which was listed by rule, and the pair may react faster in another way. Against measurements on small molecules, ωB97M-V missed three of our five marks. Its reaction enthalpies are off by 7 kJ/mol on average (8%) in 27 cases with no transition metal, which passed, and by 20 (24%) in 14 with one, which missed. Its 16 rates of abstraction are off threefold on average, which passed. Its 12 other rates are off twentyfold, and their changes between like cases by 106%, which missed. The worst are its only two of transition metals: Ti(NMe2)4 with NH3 is ten million times too slow, for no known reason, and Fe(CO)4 with H2, which changes spin, 20,000 times too fast. Its 20 activation energies are off by 7 kJ/mol (42%), which missed. In that order CCSD(T), which lacks that Ti case, is off by 6%, 16%, elevenfold, eightfold and 21%. Four more cases have no calculated rate. Nearly all the rates are of silanes and germanes, and none is of Mo, W, Ru, Rh or Ir, nor of an exchange between centres, a silylation, an addition to an oxo or a transfer of O."], "members": [{"member": "Al(CH3)2Cl + H2O2 → Al(CH3)2(OOH) + HCl", "ωB97M-V": 16.8, "PW6B95-D3(BJ)": 16.9, "PBE0-D3(BJ)": 24.3, "r²SCAN-D4": 13.8}, {"member": "AlCl3 + H2O2 → Al(OOH)Cl2 + HCl", "note": "Its own record has doubts.", "ωB97M-V": 2.2, "PW6B95-D3(BJ)": 2.6, "PBE0-D3(BJ)": 9.5, "r²SCAN-D4": -1.8}, {"member": "BCl3 + H2O2 → BCl2OOH + HCl", "ωB97M-V": -49.2, "PW6B95-D3(BJ)": -48.2, "PBE0-D3(BJ)": -44.2, "r²SCAN-D4": -51.2}, {"member": "Co(tmeda)Cl2 + H2O2 → Co(tmeda)(OOH)Cl + HCl (tmeda is tetramethylethylenediamine, C6H16N2) (Co(tmeda)Cl2 as a quartet) (Co(tmeda)(OOH)Cl as a quartet)", "ωB97M-V": 69.3, "PW6B95-D3(BJ)": 69.9, "PBE0-D3(BJ)": 73.2, "r²SCAN-D4": 53.6}, {"member": "CoCl2 + H2O2 → Co(OOH)Cl + HCl (CoCl2 as a quartet) (Co(OOH)Cl as a quartet)", "ωB97M-V": 49.7, "PW6B95-D3(BJ)": 49.1, "PBE0-D3(BJ)": 52.0, "r²SCAN-D4": 34.9}, {"member": "CrO2Cl2 + H2O2 → CrO2(OOH)Cl + HCl", "ωB97M-V": 5.2, "PW6B95-D3(BJ)": 7.9, "PBE0-D3(BJ)": 6.9, "r²SCAN-D4": -9.3}, {"member": "CuCl + H2O2 → Cu(OOH) + HCl", "ωB97M-V": 116.4, "PW6B95-D3(BJ)": 115.0, "PBE0-D3(BJ)": 116.8, "r²SCAN-D4": 97.0}, {"member": "GeCl4 + H2O2 → GeCl3OOH + HCl", "ωB97M-V": 28.9, "PW6B95-D3(BJ)": 32.7, "PBE0-D3(BJ)": 35.1, "r²SCAN-D4": 24.4}, {"member": "HfCl4 + H2O2 → Hf(OOH)Cl3 + HCl", "ωB97M-V": -0.9, "PW6B95-D3(BJ)": 3.7, "PBE0-D3(BJ)": 7.4, "r²SCAN-D4": -4.1}, {"member": "InCl3 + H2O2 → In(OOH)Cl2 + HCl", "ωB97M-V": 79.8, "PW6B95-D3(BJ)": 82.8, "PBE0-D3(BJ)": 87.2, "r²SCAN-D4": 73.6}, {"member": "IrCl(CO)3 + H2O2 → Ir(OOH)(CO)3 + HCl", "ωB97M-V": 71.5, "PW6B95-D3(BJ)": 71.2, "PBE0-D3(BJ)": 73.5, "r²SCAN-D4": 56.8}, {"member": "IrCl3 + H2O2 → Ir(OOH)Cl2 + HCl (IrCl3 as a triplet) (Ir(OOH)Cl2 as a triplet)", "note": "Its own record has doubts.", "ωB97M-V": 5.4, "PW6B95-D3(BJ)": 11.0, "PBE0-D3(BJ)": 13.1, "r²SCAN-D4": -1.2}, {"member": "MoCl4 + H2O2 → Mo(OOH)Cl3 + HCl (MoCl4 as a triplet) (Mo(OOH)Cl3 as a triplet)", "ωB97M-V": -7.0, "PW6B95-D3(BJ)": 0.5, "PBE0-D3(BJ)": 1.6, "r²SCAN-D4": -12.0}, {"member": "MoCl5 + H2O2 → Mo(OOH)Cl4 + HCl", "ωB97M-V": -29.7, "PW6B95-D3(BJ)": -21.5, "PBE0-D3(BJ)": -20.5, "r²SCAN-D4": -35.6}, {"member": "MoO2Cl2 + H2O2 → MoO2(OOH)Cl + HCl", "ωB97M-V": 10.9, "PW6B95-D3(BJ)": 15.4, "PBE0-D3(BJ)": 17.1, "r²SCAN-D4": 4.0}, {"member": "MoOCl3 + H2O2 → MoO(OOH)Cl2 + HCl", "note": "Its own record has doubts.", "ωB97M-V": -19.4, "PW6B95-D3(BJ)": -12.1, "PBE0-D3(BJ)": -10.2, "r²SCAN-D4": -21.4}, {"member": "MoOCl4 + H2O2 → MoO(OOH)Cl3 + HCl", "ωB97M-V": -19.7, "PW6B95-D3(BJ)": -12.0, "PBE0-D3(BJ)": -9.8, "r²SCAN-D4": -23.2}, {"member": "NbCl5 + H2O2 → Nb(OOH)Cl4 + HCl", "ωB97M-V": -29.2, "PW6B95-D3(BJ)": -22.5, "PBE0-D3(BJ)": -19.2, "r²SCAN-D4": -33.3}, {"member": "Ni(tmeda)Cl2 + H2O2 → Ni(tmeda)(OOH)Cl + HCl (tmeda is tetramethylethylenediamine, C6H16N2) (Ni(tmeda)Cl2 as a triplet) (Ni(tmeda)(OOH)Cl as a triplet)", "ωB97M-V": 72.4, "PW6B95-D3(BJ)": 73.8, "PBE0-D3(BJ)": 79.4, "r²SCAN-D4": 62.8}, {"member": "NiCl2 + H2O2 → Ni(OOH)Cl + HCl (NiCl2 as a triplet) (Ni(OOH)Cl as a triplet)", "note": "Its own record has doubts.", "ωB97M-V": 40.6, "PW6B95-D3(BJ)": 40.5, "PBE0-D3(BJ)": 43.7, "r²SCAN-D4": 28.1}, {"member": "PtCl2(CO)2 + H2O2 → Pt(OOH)Cl(CO)2 + HCl", "ωB97M-V": 60.7, "PW6B95-D3(BJ)": 61.3, "PBE0-D3(BJ)": 63.1, "r²SCAN-D4": 46.1}, {"member": "ReCl5 + H2O2 → Re(OOH)Cl4 + HCl (ReCl5 as a triplet) (Re(OOH)Cl4 as a triplet)", "note": "Its own record has doubts.", "ωB97M-V": -19.3, "PW6B95-D3(BJ)": -17.4, "PBE0-D3(BJ)": -20.7, "r²SCAN-D4": -37.5}, {"member": "RhCl(CO)2 + H2O2 → Rh(OOH)(CO)2 + HCl", "ωB97M-V": 17.2, "PW6B95-D3(BJ)": 16.7, "PBE0-D3(BJ)": 20.3, "r²SCAN-D4": 0.3}, {"member": "RhCl(PF3)2 + H2O2 → Rh(OOH)(PF3)2 + HCl", "ωB97M-V": 26.9, "PW6B95-D3(BJ)": 26.0, "PBE0-D3(BJ)": 29.0, "r²SCAN-D4": 9.3}, {"member": "RhCl3 + H2O2 → Rh(OOH)Cl2 + HCl", "note": "Its own record has doubts.", "ωB97M-V": -9.5, "PW6B95-D3(BJ)": -5.7, "PBE0-D3(BJ)": -3.6, "r²SCAN-D4": -18.7}, {"member": "RuCl4 + H2O2 → Ru(OOH)Cl3 + HCl", "note": "Its own record has doubts.", "ωB97M-V": -6.0, "PW6B95-D3(BJ)": 0.8, "PBE0-D3(BJ)": -1.6, "r²SCAN-D4": -19.8}, {"member": "ScCl3 + H2O2 → Sc(OOH)Cl2 + HCl", "ωB97M-V": -17.3, "PW6B95-D3(BJ)": -14.6, "PBE0-D3(BJ)": -11.6, "r²SCAN-D4": -21.4}, {"member": "SiCl4 + H2O2 → SiCl3OOH + HCl", "ωB97M-V": -6.5, "PW6B95-D3(BJ)": -3.0, "PBE0-D3(BJ)": 1.1, "r²SCAN-D4": -8.7}, {"member": "SiH2Cl2 + H2O2 → SiH2ClOOH + HCl", "note": "Its own record has doubts.", "ωB97M-V": -1.0, "PW6B95-D3(BJ)": 2.0, "PBE0-D3(BJ)": 6.2, "r²SCAN-D4": -1.9}, {"member": "SiHCl3 + H2O2 → SiHCl2OOH + HCl", "ωB97M-V": -5.2, "PW6B95-D3(BJ)": -2.0, "PBE0-D3(BJ)": 2.3, "r²SCAN-D4": -7.0}, {"member": "SnCl2 + H2O2 → Sn(OOH)Cl + HCl", "note": "Its own record has doubts.", "ωB97M-V": 47.2, "PW6B95-D3(BJ)": 50.9, "PBE0-D3(BJ)": 55.8, "r²SCAN-D4": 41.4}, {"member": "SnCl4 + H2O2 → Sn(OOH)Cl3 + HCl", "ωB97M-V": 56.2, "PW6B95-D3(BJ)": 59.6, "PBE0-D3(BJ)": 61.7, "r²SCAN-D4": 50.2}, {"member": "TaCl5 + H2O2 → Ta(OOH)Cl4 + HCl", "ωB97M-V": -22.5, "PW6B95-D3(BJ)": -15.8, "PBE0-D3(BJ)": -12.4, "r²SCAN-D4": -25.6}, {"member": "Ti(CH3)Cl3 + H2O2 → Ti(CH3)(OOH)Cl2 + HCl", "ωB97M-V": -3.0, "PW6B95-D3(BJ)": 1.5, "PBE0-D3(BJ)": 3.6, "r²SCAN-D4": -8.3}, {"member": "TiCl4 + H2O2 → Ti(OOH)Cl3 + HCl", "ωB97M-V": -11.7, "PW6B95-D3(BJ)": -6.2, "PBE0-D3(BJ)": -4.4, "r²SCAN-D4": -16.3}, {"member": "VCl4 + H2O2 → V(OOH)Cl3 + HCl", "ωB97M-V": -22.0, "PW6B95-D3(BJ)": -15.9, "PBE0-D3(BJ)": -14.2, "r²SCAN-D4": -25.9}, {"member": "VOCl3 + H2O2 → VO(OOH)Cl2 + HCl", "ωB97M-V": -9.2, "PW6B95-D3(BJ)": -3.3, "PBE0-D3(BJ)": -3.4, "r²SCAN-D4": -16.9}, {"member": "WCl5 + H2O2 → W(OOH)Cl4 + HCl", "note": "Its own record has doubts.", "ωB97M-V": -28.4, "PW6B95-D3(BJ)": -20.7, "PBE0-D3(BJ)": -18.4, "r²SCAN-D4": -32.2}, {"member": "WCl6 + H2O2 → W(OOH)Cl5 + HCl", "ωB97M-V": -32.2, "PW6B95-D3(BJ)": -16.7, "PBE0-D3(BJ)": -12.7, "r²SCAN-D4": -26.4}, {"member": "WO2Cl2 + H2O2 → WO2(OOH)Cl + HCl", "ωB97M-V": 7.3, "PW6B95-D3(BJ)": 11.7, "PBE0-D3(BJ)": 14.3, "r²SCAN-D4": 2.1}, {"member": "WOCl4 + H2O2 → WO(OOH)Cl3 + HCl", "ωB97M-V": -17.9, "PW6B95-D3(BJ)": -10.4, "PBE0-D3(BJ)": -7.4, "r²SCAN-D4": -21.7}, {"member": "YCl3 + H2O2 → Y(OOH)Cl2 + HCl", "ωB97M-V": 1.9, "PW6B95-D3(BJ)": 3.5, "PBE0-D3(BJ)": 7.5, "r²SCAN-D4": -1.4}, {"member": "ZnCl2 + H2O2 → Zn(OOH)Cl + HCl", "ωB97M-V": 89.8, "PW6B95-D3(BJ)": 91.4, "PBE0-D3(BJ)": 93.7, "r²SCAN-D4": 83.6}, {"member": "ZrCl4 + H2O2 → Zr(OOH)Cl3 + HCl", "ωB97M-V": -2.8, "PW6B95-D3(BJ)": 2.8, "PBE0-D3(BJ)": 5.9, "r²SCAN-D4": -5.3}], "agreement": {"margin": 4.0, "all methods": {"on_each_member's_sign": {"agree": 27, "disagree": 3, "too_close_to_tell": 14}, "on_each_pair's_order": {"agree": 812, "disagree": 9, "too_close_to_tell": 125}}, "PW6B95-D3(BJ) against ωB97M-V": {"on_each_member's_sign": {"agree": 33, "disagree": 0, "too_close_to_tell": 11}, "on_each_pair's_order": {"agree": 849, "disagree": 0, "too_close_to_tell": 97}, "mean_difference": 3.78, "mean_absolute_difference_as_percent_of_the_mean_size": 14.0, "mean_absolute_difference_in_changes_between_members_as_percent_of_their_mean_size": 8.8}, "PBE0-D3(BJ) against ωB97M-V": {"on_each_member's_sign": {"agree": 32, "disagree": 0, "too_close_to_tell": 12}, "on_each_pair's_order": {"agree": 849, "disagree": 1, "too_close_to_tell": 96}, "mean_difference": 6.46, "mean_absolute_difference_as_percent_of_the_mean_size": 23.0, "mean_absolute_difference_in_changes_between_members_as_percent_of_their_mean_size": 8.9}, "r²SCAN-D4 against ωB97M-V": {"on_each_member's_sign": {"agree": 33, "disagree": 1, "too_close_to_tell": 10}, "on_each_pair's_order": {"agree": 834, "disagree": 7, "too_close_to_tell": 105}, "mean_difference": -7.11, "mean_absolute_difference_as_percent_of_the_mean_size": 26.0, "mean_absolute_difference_in_changes_between_members_as_percent_of_their_mean_size": 14.7}}}, {"quantity": "the enthalpy of the fastest path's highest saddle over the free reactants at 298 K, in kJ/mol", "methods_and_checks": ["Single points in def2-TZVPD in PySCF, on ωB97X-D3(BJ) structures (or in a few cases ωB97X-V's) that the learned potential OrbMol-v2 proposed, with harmonic thermal terms. Each is one reaction of free molecules in the gas, which was listed by rule, and the pair may react faster in another way. Against measurements on small molecules, ωB97M-V missed three of our five marks. Its reaction enthalpies are off by 7 kJ/mol on average (8%) in 27 cases with no transition metal, which passed, and by 20 (24%) in 14 with one, which missed. Its 16 rates of abstraction are off threefold on average, which passed. Its 12 other rates are off twentyfold, and their changes between like cases by 106%, which missed. The worst are its only two of transition metals: Ti(NMe2)4 with NH3 is ten million times too slow, for no known reason, and Fe(CO)4 with H2, which changes spin, 20,000 times too fast. Its 20 activation energies are off by 7 kJ/mol (42%), which missed. In that order CCSD(T), which lacks that Ti case, is off by 6%, 16%, elevenfold, eightfold and 21%. Four more cases have no calculated rate. Nearly all the rates are of silanes and germanes, and none is of Mo, W, Ru, Rh or Ir, nor of an exchange between centres, a silylation, an addition to an oxo or a transfer of O."], "members": [{"member": "BCl3 + H2O2 → BCl2OOH + HCl", "ωB97M-V": 48.0, "PW6B95-D3(BJ)": 50.8, "PBE0-D3(BJ)": 40.1, "r²SCAN-D4": 30.5}, {"member": "CrO2Cl2 + H2O2 → CrO2(OOH)Cl + HCl", "ωB97M-V": 70.5, "PW6B95-D3(BJ)": 70.4, "PBE0-D3(BJ)": 66.5, "r²SCAN-D4": 46.3}, {"member": "GeCl4 + H2O2 → GeCl3OOH + HCl", "ωB97M-V": 92.5, "PW6B95-D3(BJ)": 94.3, "PBE0-D3(BJ)": 86.1, "r²SCAN-D4": 72.3}, {"member": "HfCl4 + H2O2 → Hf(OOH)Cl3 + HCl", "ωB97M-V": -5.9, "PW6B95-D3(BJ)": -0.8, "PBE0-D3(BJ)": -3.2, "r²SCAN-D4": -19.0}, {"member": "IrCl(CO)3 + H2O2 → Ir(OOH)(CO)3 + HCl", "ωB97M-V": 53.6, "PW6B95-D3(BJ)": 57.9, "PBE0-D3(BJ)": 54.3, "r²SCAN-D4": 39.7}, {"member": "IrCl3 + H2O2 → Ir(OOH)Cl2 + HCl (IrCl3 as a triplet) (Ir(OOH)Cl2 as a triplet)", "note": "Its own record has doubts.", "ωB97M-V": -28.6, "PW6B95-D3(BJ)": -21.3, "PBE0-D3(BJ)": -29.4, "r²SCAN-D4": -44.7}, {"member": "MoCl4 + H2O2 → Mo(OOH)Cl3 + HCl (MoCl4 as a triplet) (Mo(OOH)Cl3 as a triplet)", "ωB97M-V": 0.9, "PW6B95-D3(BJ)": 8.0, "PBE0-D3(BJ)": 1.9, "r²SCAN-D4": -13.9}, {"member": "MoCl5 + H2O2 → Mo(OOH)Cl4 + HCl", "ωB97M-V": 18.5, "PW6B95-D3(BJ)": 19.7, "PBE0-D3(BJ)": 11.8, "r²SCAN-D4": -6.1}, {"member": "MoO2Cl2 + H2O2 → MoO2(OOH)Cl + HCl", "ωB97M-V": 41.0, "PW6B95-D3(BJ)": 45.9, "PBE0-D3(BJ)": 40.4, "r²SCAN-D4": 22.0}, {"member": "MoOCl3 + H2O2 → MoO(OOH)Cl2 + HCl", "note": "Its own record has doubts.", "ωB97M-V": -9.8, "PW6B95-D3(BJ)": -2.8, "PBE0-D3(BJ)": -6.2, "r²SCAN-D4": -21.5}, {"member": "MoOCl4 + H2O2 → MoO(OOH)Cl3 + HCl", "ωB97M-V": 21.6, "PW6B95-D3(BJ)": 24.8, "PBE0-D3(BJ)": 17.7, "r²SCAN-D4": 2.6}, {"member": "NbCl5 + H2O2 → Nb(OOH)Cl4 + HCl", "ωB97M-V": 14.3, "PW6B95-D3(BJ)": 17.6, "PBE0-D3(BJ)": 11.6, "r²SCAN-D4": -2.7}, {"member": "PtCl2(CO)2 + H2O2 → Pt(OOH)Cl(CO)2 + HCl", "ωB97M-V": 63.5, "PW6B95-D3(BJ)": 67.7, "PBE0-D3(BJ)": 66.2, "r²SCAN-D4": 53.4}, {"member": "ReCl5 + H2O2 → Re(OOH)Cl4 + HCl (ReCl5 as a triplet) (Re(OOH)Cl4 as a triplet)", "note": "Its own record has doubts.", "ωB97M-V": 12.4, "PW6B95-D3(BJ)": 15.4, "PBE0-D3(BJ)": 6.0, "r²SCAN-D4": -16.5}, {"member": "RhCl(CO)2 + H2O2 → Rh(OOH)(CO)2 + HCl", "ωB97M-V": 10.9, "PW6B95-D3(BJ)": 13.2, "PBE0-D3(BJ)": 15.3, "r²SCAN-D4": -8.0}, {"member": "RhCl3 + H2O2 → Rh(OOH)Cl2 + HCl", "note": "Its own record has doubts.", "ωB97M-V": -39.2, "PW6B95-D3(BJ)": -32.7, "PBE0-D3(BJ)": -40.5, "r²SCAN-D4": -64.1}, {"member": "RuCl4 + H2O2 → Ru(OOH)Cl3 + HCl", "note": "Its own record has doubts.", "ωB97M-V": 18.8, "PW6B95-D3(BJ)": 21.2, "PBE0-D3(BJ)": 11.9, "r²SCAN-D4": -12.3}, {"member": "SiCl4 + H2O2 → SiCl3OOH + HCl", "ωB97M-V": 97.7, "PW6B95-D3(BJ)": 98.0, "PBE0-D3(BJ)": 91.4, "r²SCAN-D4": 82.0}, {"member": "SiH2Cl2 + H2O2 → SiH2ClOOH + HCl", "note": "Its own record has doubts.", "ωB97M-V": 64.0, "PW6B95-D3(BJ)": 64.6, "PBE0-D3(BJ)": 57.9, "r²SCAN-D4": 49.6}, {"member": "SiHCl3 + H2O2 → SiHCl2OOH + HCl", "ωB97M-V": 79.4, "PW6B95-D3(BJ)": 79.9, "PBE0-D3(BJ)": 73.2, "r²SCAN-D4": 64.2}, {"member": "SnCl4 + H2O2 → Sn(OOH)Cl3 + HCl", "ωB97M-V": 63.9, "PW6B95-D3(BJ)": 66.3, "PBE0-D3(BJ)": 57.8, "r²SCAN-D4": 41.7}, {"member": "TaCl5 + H2O2 → Ta(OOH)Cl4 + HCl", "ωB97M-V": 10.5, "PW6B95-D3(BJ)": 14.3, "PBE0-D3(BJ)": 9.0, "r²SCAN-D4": -4.4}, {"member": "Ti(CH3)Cl3 + H2O2 → Ti(CH3)(OOH)Cl2 + HCl", "ωB97M-V": 21.4, "PW6B95-D3(BJ)": 22.1, "PBE0-D3(BJ)": 19.0, "r²SCAN-D4": 3.5}, {"member": "TiCl4 + H2O2 → Ti(OOH)Cl3 + HCl", "ωB97M-V": 25.7, "PW6B95-D3(BJ)": 25.6, "PBE0-D3(BJ)": 21.9, "r²SCAN-D4": 5.2}, {"member": "VCl4 + H2O2 → V(OOH)Cl3 + HCl", "ωB97M-V": 19.7, "PW6B95-D3(BJ)": 18.6, "PBE0-D3(BJ)": 15.3, "r²SCAN-D4": -2.7}, {"member": "VOCl3 + H2O2 → VO(OOH)Cl2 + HCl", "ωB97M-V": 45.5, "PW6B95-D3(BJ)": 47.1, "PBE0-D3(BJ)": 41.5, "r²SCAN-D4": 22.4}, {"member": "WCl5 + H2O2 → W(OOH)Cl4 + HCl", "note": "Its own record has doubts.", "ωB97M-V": 9.4, "PW6B95-D3(BJ)": 11.5, "PBE0-D3(BJ)": 3.6, "r²SCAN-D4": -13.1}, {"member": "WCl6 + H2O2 → W(OOH)Cl5 + HCl", "ωB97M-V": 73.7, "PW6B95-D3(BJ)": 79.9, "PBE0-D3(BJ)": 77.5, "r²SCAN-D4": 63.3}, {"member": "WO2Cl2 + H2O2 → WO2(OOH)Cl + HCl", "ωB97M-V": 35.9, "PW6B95-D3(BJ)": 40.2, "PBE0-D3(BJ)": 35.3, "r²SCAN-D4": 17.4}, {"member": "WOCl4 + H2O2 → WO(OOH)Cl3 + HCl", "ωB97M-V": 18.3, "PW6B95-D3(BJ)": 22.4, "PBE0-D3(BJ)": 15.5, "r²SCAN-D4": 1.7}, {"member": "ZrCl4 + H2O2 → Zr(OOH)Cl3 + HCl", "ωB97M-V": -4.6, "PW6B95-D3(BJ)": 1.4, "PBE0-D3(BJ)": -2.1, "r²SCAN-D4": -18.1}], "agreement": {"margin": 4.0, "all methods": {"on_each_member's_sign": {"agree": 16, "disagree": 7, "too_close_to_tell": 8}, "on_each_pair's_order": {"agree": 401, "disagree": 5, "too_close_to_tell": 59}}, "PW6B95-D3(BJ) against ωB97M-V": {"on_each_member's_sign": {"agree": 27, "disagree": 0, "too_close_to_tell": 4}, "on_each_pair's_order": {"agree": 421, "disagree": 0, "too_close_to_tell": 44}, "mean_difference": 3.15, "mean_absolute_difference_as_percent_of_the_mean_size": 9.0, "mean_absolute_difference_in_changes_between_members_as_percent_of_their_mean_size": 7.0}, "PBE0-D3(BJ) against ωB97M-V": {"on_each_member's_sign": {"agree": 27, "disagree": 0, "too_close_to_tell": 4}, "on_each_pair's_order": {"agree": 413, "disagree": 1, "too_close_to_tell": 51}, "mean_difference": -2.46, "mean_absolute_difference_as_percent_of_the_mean_size": 10.6, "mean_absolute_difference_in_changes_between_members_as_percent_of_their_mean_size": 11.0}, "r²SCAN-D4 against ωB97M-V": {"on_each_member's_sign": {"agree": 19, "disagree": 6, "too_close_to_tell": 6}, "on_each_pair's_order": {"agree": 410, "disagree": 4, "too_close_to_tell": 51}, "mean_difference": -18.5, "mean_absolute_difference_as_percent_of_the_mean_size": 51.2, "mean_absolute_difference_in_changes_between_members_as_percent_of_their_mean_size": 15.0}}}]}